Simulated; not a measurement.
{"material": "Ia-3d Gd₃Ga₅O₁₂(110) on I-42d AgAlSe₂(101)", "family": "junctions of semiconductors and insulators", "design": {"substrate": "AgAlSe2", "film": "Gd3Ga5O12", "fit": 1}, "method": "One abrupt interface between two stoichiometric slabs in vacuum, at 0 K, with the film strained to the substrate. Indices are on the axes of each space group's standard setting. Each crystal was relaxed beforehand in r²SCAN+rVV10 in VASP. The learned potential PET-MAD ranked its faces and endings, and with D3 chose the arrangement, and but for magnetic metals and some other magnets set the film's thinning and inner displacements and each slab's far face, which DFT holds as they are. r²SCAN+rVV10 in our DFT code (PAW, 480 eV, dipole correction) relaxed up to 6 Å on each side of the interface, and the same atoms of each slab alone, for up to three pairs of endings. The values are those of the pair with the highest work of separation less the cost of its two cuts, which is the potential's less what the bare slabs gain in DFT. Band edges are those of the unstrained bulk crystals in HSE06, plus any spin–orbit shift from r²SCAN in VASP, lined up by the atoms' potentials in each slab's middle, and followed to the interface along any field there.", "check_against_measurements": {"summary": "The valence offsets were compared with published measurements on 103 pairs, whatever face was measured, and the conduction offsets on 40, many of them derived from measured gaps. They were 0.91 and 0.93 eV off (root mean square). Half of the valence offsets were within 0.38 eV, but 19 missed by over 1 eV, and the worst by 3.9 eV. Sorted afterwards, those with a face that is said to be made neutral by a partly filled plane, or with a warning of a field, did no better than predicting no change, and those with a gap of over 6 eV were about 1.2 eV off. The work and the dipole are unchecked. About a fifth of the library was added after this comparison: most of its magnets, ordered alloys and semimetals, every crystal of over 24 atoms, and those with Pr, Nd or a noble gas.", "properties": {"valence offset": {"bar": "missed, with a mean error in a change of 0.92 eV, against a bar of 0.35 and 1.76 for predicting no change", "least_change_taken_as_resolved": "0.95 eV"}, "conduction offset": {"bar": "missed, with a mean error in a change of 0.70 eV, against a bar of 0.35 and 1.42 for predicting no change", "least_change_taken_as_resolved": "0.95 eV"}}}, "known_limit": "Where our DFT code holds a lanthanide's 4f shell in the core, it uses pslibrary's PAW files with an added f projector. That projector was set by agreement with VASP, so a repeat in VASP isn't wholly independent. Our DFT code often warns that a k-mesh, which is shifted off Γ, lacks the crystal's symmetry. For 107 bulk crystals with that warning, the HSE06 gaps were within 0.1 eV of VASP's. Its effect on the slabs is untested.", "warnings": ["The 4f electrons of Gd are held in the core, as for a trivalent atom, by pslibrary's PAW files with an added f projector that was set by agreement with VASP.", "Only those faces of Gd₃Ga₅O₁₂ that have small cells were tried, so it may have one of lower energy.", "Nothing tests how far the two crystals would react in time, or whether this interface could be grown. Other faces, endings or oxygen contents can give very different values."], "caution": "Some of these results are doubtful; see the notes after them.", "substrate": {"formula": "AgAlSe2", "space_group": "I-42d", "lattice_lengths_A": [5.976, 5.976, 10.875], "face": "(101)", "cells_in_the_ending": 1, "outer_planes_before_relaxing": "Se, Al at 0.5 Å, Se at 1.1 Å, Al at 1.8 Å", "on_the_relaxed_bare_face": "each element's outermost atom lies at a depth of 0.0 Å for Se, 1.1 Å for Al and 2.9 Å for Ag", "hse06_gap_eV": 2.31, "r2scan_rvv10_gap_without_spin_orbit_coupling_eV": 1.78, "spin_orbit_coupling_included": true, "bare_ionisation_energy_eV": 6.39, "bare_electron_affinity_eV": 4.08}, "film": {"formula": "Gd3Ga5O12", "space_group": "Ia-3d", "lattice_lengths_A": [12.321, 12.321, 12.321], "face": "(110)", "cells_in_the_ending": 1, "outer_planes_before_relaxing": "O, GdGa at 0.4 Å, O₃ at 0.9 Å, Gd₂Ga₂O₄ at 1.6 Å (the cut goes through a plane of O₄, and leaves it partly filled, with O)", "on_the_relaxed_bare_face": "each element's outermost atom lies at a depth of 0.0 Å for O, 0.7 Å for Gd and 0.7 Å for Ga", "note": "The lattice lengths are the unstrained crystal's, and the bare levels the strained film's.", "hse06_gap_eV": 5.2, "r2scan_rvv10_gap_without_spin_orbit_coupling_eV": 4.09, "spin_orbit_coupling_included": true, "bare_ionisation_energy_eV": 6.74, "bare_electron_affinity_eV": 1.54}, "fit": "1 cell of Gd₃Ga₅O₁₂(110) on 3 of AgAlSe₂(101), with [1-11] along [1-3-1], in 111.2 Å² and 296 atoms; the film is strained by +2.9% and +0.7% in the plane and −1.1% along its normal", "values": {"valence_offset_eV": -2.54, "conduction_offset_eV": 0.35, "work_of_separation_J_per_m2": 1.56, "shortest_distance_across_A": 1.75, "interface_dipole_eV": -2.2, "alignment": "straddling (type I), with the lower conduction edge in AgAlSe₂ and the higher valence edge in AgAlSe₂"}, "standard_errors": {}, "definitions": {"valence_offset_eV": "The film's valence edge less the substrate's.", "conduction_offset_eV": "The film's conduction edge less the substrate's.", "work_of_separation_J_per_m2": "The energy to part the interface into two relaxed slabs, with the film still strained.", "shortest_distance_across_A": "The shortest distance between an atom of the substrate and one of the film.", "interface_dipole_eV": "How far joining raises the film's levels against the substrate's, from where a common vacuum level puts them."}, "search": ["the learned potential PET-MAD, with D3's dispersion, relaxed 64 placings of 2 pairs of endings, and has a work of separation of 1.53 J/m² for this one", "AgAlSe₂ ends, before relaxing and in one cell of its face, in Se, Al at 0.5 Å, Se at 1.1 Å, Al at 1.8 Å", "Gd₃Ga₅O₁₂ ends, before relaxing and in one cell of its face, in O, GdGa at 0.4 Å, O₃ at 0.9 Å, Gd₂Ga₂O₄ at 1.6 Å (the cut goes through a plane of O₄, and leaves it partly filled, with O)", "the potential has no spin, and was given Y in place of Gd"], "other_endings": ["in the same DFT with AgAlSe₂ ending in Ag, Se at 0.7 Å, Ag at 1.3 Å, Se at 2.2 Å, which ranks 0.68 J/m² behind: valence offset −1.88 eV, conduction offset +1.01 eV, dipole −1.31 eV and work of separation 0.88 J/m², with a bare ionisation energy of 6.17 eV for AgAlSe₂ and O–Ag nearest across (its joined cell's furthest atom, of Ag, moved 2.03 Å; less sure, for a rearranged joined cell and the start of a reaction or of mixing)"], "bonding": "shortest distance across 1.75 Å (O–Al, the film's atom first); contacts within 1.17 times their covalent radii and 0.7 Å of both atoms' shortest: O–Al 4.5 per nm² at 1.75–1.94 Å, Ga–Se 2.7 per nm² at 2.34–2.53 Å, Gd–Se 3.6 per nm² at 2.99–3.36 Å", "structure": {"cell_A": [[8.964, 6.205, 0.0], [-8.964, 6.205, 0.0], [0.0, 0.0, 56.0]], "symbols": "Ag Se Ag Se Al Se Al Se Ag Se Ag Se Al Se Al Se Ag Se Ag Se Al Se Al Se Ag Se Ag Se Al Se Al Se Ag Se Ag Se Al Se Al Se Ag Se Ag Se Al Se Al Se Ag Se Ag Se Al Se Al Se Ag Se Ag Se Al Se Al Se Ag Se Ag Se Al Se Al Se Ag Se Ag Se Al Se Al Se Ag Se Ag Se Al Se Al Se Ag Se Ag Se Al Se Al Se O Gd Ga O O O Gd Gd Ga Ga O O O O O O O O Ga Ga Ga Ga O O O O O O O O Gd Gd Ga Ga O O O O Gd Gd Ga Ga O O O O Gd Gd Ga Ga O O O O O O O O Ga Ga Ga Ga O O O O O O O O Gd Gd Ga Ga O O O O Gd Gd Ga Ga O O O O Gd Gd Ga Ga O O O O O O O O Ga Ga Ga Ga O O O O O O O O Gd Gd Ga Ga O O O O Gd Gd Ga Ga O O O O Gd Gd Ga Ga O O O O O O O O Ga Ga Ga Ga O O O O O O O O Gd Gd Ga Ga O O O O Gd Gd Ga Ga O O O O Gd Gd Ga Ga O O O O O O O O Ga Ga Ga Ga O O O O O O O O Gd Gd Ga Ga O O O Gd Ga O", "substrate_atoms": 96, "positions_from_the_learned_potential_A": [[2.75, 7.64, 7.41], [0.88, 9.12, 6.82], [2.65, 10.4, 8.19], [-1.36, 6.63, 8.68], [0.08, 8.58, 8.96], [-4.24, 4.25, 9.74], [0.0, 12.39, 10.38], [1.49, 7.98, 10.84], [2.99, 9.98, 11.68], [-7.69, 5.69, 12.34], [0.0, 7.6, 12.99], [-4.48, 3.41, 13.84], [0.0, 11.42, 14.3], [1.71, 7.12, 14.96], [2.99, 9.04, 15.61], [1.49, 10.84, 16.08], [0.0, 6.65, 16.92], [-1.71, 8.56, 17.58], [-0.0, 10.47, 18.23], [1.49, 6.29, 19.08], [2.99, 8.09, 19.54], [1.71, 10.0, 20.2], [-5.98, 5.71, 20.85], [-1.49, 7.52, 21.31], [0.04, 9.54, 22.3], [-4.62, 5.05, 22.7], [3.1, 7.07, 23.51], [1.6, 9.08, 24.46], [-5.85, 4.79, 24.72], [-1.27, 6.53, 25.09], [-0.48, 8.77, 25.63], [-4.09, 4.48, 26.36], [-3.23, 7.64, 7.41], [3.87, 2.92, 6.82], [5.64, 4.2, 8.19], [-7.33, 6.63, 8.68], [3.07, 2.38, 8.96], [-1.25, 10.45, 9.74], [2.99, 6.19, 10.38], [-4.49, 7.98, 10.84], [-2.99, 9.98, 11.68], [4.26, 5.69, 12.34], [-5.98, 7.6, 12.99], [-1.49, 9.61, 13.84], [2.99, 5.21, 14.3], [-4.26, 7.12, 14.96], [-2.99, 9.04, 15.61], [4.48, 4.64, 16.08], [-5.98, 6.65, 16.92], [1.28, 2.36, 17.58], [2.99, 4.27, 18.23], [-4.48, 6.29, 19.08], [-2.99, 8.09, 19.54], [4.7, 3.8, 20.2], [5.98, 5.71, 20.85], [1.49, 1.31, 21.31], [3.12, 3.17, 22.25], [7.26, 5.38, 22.74], [-3.25, 7.22, 23.3], [-4.48, 9.19, 24.46], [5.72, 5.04, 24.56], [-6.99, 6.62, 25.58], [-5.54, 8.33, 26.66], [-1.3, 11.04, 25.89], [-0.24, 1.44, 7.41], [-2.11, 2.92, 6.82], [-0.33, 4.2, 8.19], [4.62, 6.63, 8.68], [-2.91, 2.38, 8.96], [1.74, 4.25, 9.74], [-2.99, 6.19, 10.38], [-1.5, 1.78, 10.84], [0.0, 3.77, 11.68], [-1.71, 5.69, 12.34], [5.98, 7.6, 12.99], [1.49, 3.41, 13.84], [-2.99, 5.21, 14.3], [-1.28, 0.92, 14.96], [-0.0, 2.83, 15.61], [-1.49, 4.64, 16.08], [5.98, 6.65, 16.92], [4.26, 8.56, 17.58], [-2.99, 4.27, 18.23], [7.47, 6.29, 19.08], [0.0, 1.89, 19.54], [-1.28, 3.8, 20.2], [-0.0, 5.71, 20.85], [4.48, 7.52, 21.31], [-2.64, 3.1, 22.41], [1.38, 5.16, 22.76], [0.22, 1.14, 23.6], [-1.47, 2.75, 24.71], [-0.03, 4.53, 24.56], [4.31, 6.54, 25.76], [4.64, 8.44, 27.26], [1.63, 3.8, 26.69], [3.37, 5.58, 49.18], [1.71, 9.79, 48.57], [1.91, 6.17, 48.5], [0.17, 5.9, 48.45], [5.15, 7.6, 48.19], [7.37, 5.93, 48.25], [5.15, 5.29, 47.97], [-1.78, 1.93, 47.72], [-3.72, 4.97, 47.59], [-1.76, 8.28, 47.62], [-3.39, 8.83, 47.96], [-2.13, 4.34, 47.89], [-7.64, 5.3, 47.54], [2.17, 7.89, 47.64], [-5.23, 3.94, 47.62], [-0.27, 9.33, 47.67], [0.07, 3.2, 47.05], [3.53, 3.85, 46.92], [-4.79, 8.35, 46.65], [-0.51, 11.44, 46.85], [4.04, 8.14, 46.79], [-0.5, 5.02, 46.93], [-1.31, 6.99, 46.43], [-4.29, 6.4, 46.64], [4.28, 6.32, 46.02], [-0.68, 0.8, 45.98], [6.74, 4.72, 45.95], [-3.14, 2.36, 45.89], [-6.49, 7.61, 45.78], [1.21, 5.74, 45.77], [-6.17, 5.19, 45.76], [0.65, 8.14, 45.69], [2.97, 5.06, 45.69], [0.69, 2.06, 45.78], [2.92, 8.88, 45.32], [0.62, 10.56, 45.27], [-1.31, 4.77, 45.04], [-3.96, 8.51, 44.94], [6.29, 6.64, 44.63], [-2.65, 6.63, 44.54], [-2.67, 3.58, 44.6], [-2.62, 9.75, 44.61], [-4.06, 4.78, 44.28], [-1.27, 8.53, 44.23], [0.69, 2.69, 44.02], [2.93, 4.39, 43.97], [0.69, 5.07, 43.6], [-6.08, 8.2, 43.54], [0.66, 11.3, 43.58], [2.94, 8.19, 43.59], [1.18, 7.54, 43.55], [-6.55, 5.76, 43.56], [5.87, 4.75, 43.31], [-2.27, 2.34, 43.31], [8.29, 6.35, 43.21], [4.28, 6.95, 43.21], [-4.22, 6.96, 42.73], [-1.14, 6.34, 42.73], [-0.44, 8.2, 42.49], [4.04, 5.1, 42.49], [-4.92, 5.09, 42.49], [-0.44, 1.99, 42.49], [3.35, 9.44, 42.26], [0.26, 10.06, 42.26], [-0.21, 3.85, 41.78], [3.81, 3.24, 41.78], [2.22, 5.44, 41.68], [1.39, 1.65, 41.68], [-2.04, 8.86, 41.46], [-3.32, 4.43, 41.46], [-1.57, 11.3, 41.42], [5.17, 8.2, 41.42], [-1.56, 5.08, 41.43], [-3.8, 8.21, 41.43], [-1.57, 1.33, 40.97], [5.18, 5.76, 40.97], [-5.79, 5.45, 40.73], [0.43, 7.84, 40.73], [1.8, 3.54, 40.34], [1.8, 9.75, 40.34], [-7.16, 6.64, 40.34], [1.8, 6.65, 40.34], [0.45, 11.64, 39.95], [3.16, 7.85, 39.95], [-3.8, 7.51, 39.71], [-1.56, 5.78, 39.71], [-3.79, 5.09, 39.26], [-1.56, 8.2, 39.26], [5.17, 5.08, 39.25], [-1.57, 2.01, 39.25], [-3.32, 2.66, 39.22], [-2.04, 10.63, 39.22], [1.4, 5.43, 39.0], [2.2, 1.66, 38.99], [3.8, 3.85, 38.9], [-0.2, 3.23, 38.9], [0.28, 9.44, 38.42], [3.32, 10.05, 38.42], [4.04, 8.2, 38.18], [-0.44, 5.09, 38.18], [-4.92, 8.2, 38.19], [-0.44, 11.3, 38.18], [7.81, 6.95, 37.95], [4.76, 6.34, 37.95], [-4.68, 6.34, 37.47], [-0.68, 6.96, 37.47], [-2.28, 4.76, 37.37], [-3.08, 8.53, 37.37], [2.45, 7.53, 37.15], [-7.81, 5.76, 37.15], [2.92, 5.09, 37.11], [0.69, 1.99, 37.11], [-6.05, 5.11, 37.12], [0.69, 8.18, 37.12], [2.92, 2.68, 36.66], [0.69, 4.41, 36.66], [-1.33, 10.96, 36.42], [4.93, 8.54, 36.42], [-2.68, 6.65, 36.03], [6.29, 6.65, 36.03], [-2.69, 9.75, 36.03], [-2.68, 3.54, 36.03], [4.9, 4.74, 35.64], [-1.3, 2.35, 35.64], [0.69, 8.86, 35.4], [-6.05, 4.43, 35.4], [0.69, 11.3, 34.95], [2.91, 8.2, 34.95], [0.69, 5.11, 34.94], [-6.05, 8.18, 34.94], [1.17, 1.33, 34.91], [2.44, 5.76, 34.91], [-3.09, 4.75, 34.69], [-2.27, 8.54, 34.69], [-0.67, 6.35, 34.59], [-4.69, 6.95, 34.59], [4.74, 6.96, 34.11], [7.83, 6.34, 34.11], [-0.44, 1.99, 33.88], [-4.92, 5.1, 33.88], [4.04, 5.09, 33.87], [-0.44, 8.2, 33.87], [3.35, 3.23, 33.64], [0.26, 3.85, 33.64], [-0.21, 10.05, 33.16], [3.81, 9.45, 33.16], [-6.75, 5.44, 33.06], [1.39, 7.85, 33.06], [-2.02, 2.67, 32.78], [5.67, 4.43, 32.79], [-1.6, 5.06, 32.85], [-3.77, 8.2, 32.85], [-1.55, 11.31, 32.77], [5.21, 8.23, 32.84], [-1.58, 7.49, 32.4], [-3.81, 5.75, 32.33], [3.19, 5.4, 32.11], [0.43, 1.68, 32.12], [1.78, 9.77, 31.78], [1.81, 3.52, 31.82], [1.86, 6.63, 31.8], [-7.22, 6.65, 31.76], [0.44, 5.46, 31.53], [-5.82, 7.81, 31.38], [5.18, 7.48, 31.15], [7.48, 5.84, 31.07], [5.18, 5.1, 30.58], [-1.62, 1.95, 30.42], [-3.81, 5.05, 30.61], [-1.57, 8.21, 30.7], [-3.36, 8.76, 30.61], [-2.03, 4.42, 30.54], [-7.54, 5.44, 30.42], [2.26, 7.91, 30.51], [-5.19, 3.89, 30.26], [-0.15, 9.31, 30.4], [0.31, 3.33, 29.79], [3.27, 3.76, 29.79], [-4.96, 8.14, 29.71], [-0.37, 11.35, 29.51], [4.03, 8.11, 29.74], [-0.33, 5.17, 29.84], [-1.29, 6.83, 29.44], [-4.21, 6.33, 29.28], [3.98, 6.24, 29.06], [-0.32, 0.85, 28.89], [-2.21, 10.79, 29.02], [5.66, 8.4, 28.69], [-6.28, 7.65, 28.32], [1.02, 5.95, 28.76], [-6.23, 5.01, 28.5], [0.87, 8.26, 28.67], [2.64, 5.1, 28.61], [0.9, 2.13, 28.47], [3.03, 8.73, 28.02], [0.77, 10.46, 28.22], [-3.89, 8.57, 27.52], [-2.6, 6.71, 27.72], [-2.42, 9.83, 27.55], [-1.08, 8.42, 27.3]], "relaxed_positions_A": [[2.75, 7.64, 7.41], [0.88, 9.12, 6.82], [2.65, 10.4, 8.19], [-1.36, 6.63, 8.68], [0.08, 8.58, 8.96], [-4.24, 4.25, 9.74], [0.0, 12.39, 10.38], [1.49, 7.98, 10.84], [2.99, 9.98, 11.68], [-7.69, 5.69, 12.34], [0.0, 7.6, 12.99], [-4.48, 3.41, 13.84], [0.0, 11.42, 14.3], [1.71, 7.12, 14.96], [2.99, 9.04, 15.61], [1.49, 10.84, 16.08], [0.0, 6.65, 16.92], [-1.71, 8.56, 17.58], [0.0, 10.47, 18.23], [1.49, 6.29, 19.08], [2.99, 8.09, 19.54], [1.71, 10.0, 20.2], [-5.98, 5.71, 20.85], [-1.49, 7.52, 21.31], [0.07, 9.54, 22.29], [-4.62, 5.03, 22.7], [3.1, 7.09, 23.51], [1.58, 9.09, 24.5], [-5.84, 4.78, 24.73], [-1.3, 6.56, 25.04], [-0.51, 8.8, 25.61], [-4.06, 4.45, 26.34], [-3.23, 7.64, 7.41], [3.87, 2.92, 6.82], [5.64, 4.2, 8.19], [-7.33, 6.63, 8.68], [3.07, 2.38, 8.96], [-1.25, 10.45, 9.74], [2.99, 6.19, 10.38], [-4.49, 7.98, 10.84], [-2.99, 9.98, 11.68], [4.26, 5.69, 12.34], [-5.98, 7.6, 12.99], [-1.49, 9.61, 13.84], [2.99, 5.21, 14.3], [-4.26, 7.12, 14.96], [-2.99, 9.04, 15.61], [4.48, 4.64, 16.08], [-5.98, 6.65, 16.92], [1.28, 2.36, 17.58], [2.99, 4.27, 18.23], [-4.48, 6.29, 19.08], [-2.99, 8.09, 19.54], [4.7, 3.8, 20.2], [5.98, 5.71, 20.85], [1.49, 1.31, 21.31], [3.17, 3.13, 22.26], [7.24, 5.35, 22.75], [-3.33, 7.25, 23.24], [-4.48, 9.19, 24.51], [5.71, 5.06, 24.58], [-6.96, 6.61, 25.62], [-5.54, 8.34, 26.71], [-1.31, 11.08, 25.92], [-0.24, 1.44, 7.41], [-2.11, 2.92, 6.82], [-0.33, 4.2, 8.19], [4.62, 6.63, 8.68], [-2.91, 2.38, 8.96], [1.74, 4.25, 9.74], [-2.99, 6.19, 10.38], [-1.5, 1.78, 10.84], [0.0, 3.77, 11.68], [-1.71, 5.69, 12.34], [5.98, 7.6, 12.99], [1.49, 3.41, 13.84], [-2.99, 5.21, 14.3], [-1.28, 0.92, 14.96], [0.0, 2.83, 15.61], [-1.49, 4.64, 16.08], [5.98, 6.65, 16.92], [4.26, 8.56, 17.58], [-2.99, 4.27, 18.23], [7.47, 6.29, 19.08], [0.0, 1.89, 19.54], [-1.28, 3.8, 20.2], [0.0, 5.71, 20.85], [4.48, 7.52, 21.31], [-2.62, 3.09, 22.42], [1.4, 5.15, 22.74], [0.25, 1.08, 23.61], [-1.41, 2.72, 24.7], [-0.09, 4.57, 24.47], [4.28, 6.53, 25.79], [4.65, 8.43, 27.29], [1.63, 3.78, 26.72], [3.36, 5.57, 49.25], [1.7, 9.78, 48.63], [1.89, 6.16, 48.56], [0.16, 5.89, 48.51], [5.14, 7.59, 48.25], [7.36, 5.92, 48.31], [5.14, 5.28, 48.03], [-1.79, 1.92, 47.78], [-3.73, 4.96, 47.65], [-1.77, 8.27, 47.68], [-3.41, 8.82, 48.02], [-2.14, 4.33, 47.95], [-7.65, 5.29, 47.6], [2.16, 7.88, 47.7], [-5.24, 3.93, 47.68], [-0.28, 9.32, 47.73], [0.06, 3.19, 47.11], [3.52, 3.84, 46.98], [-4.8, 8.34, 46.71], [-0.53, 11.43, 46.91], [4.03, 8.13, 46.85], [-0.51, 5.01, 46.99], [-1.32, 6.98, 46.5], [-4.3, 6.39, 46.71], [4.27, 6.31, 46.08], [-0.69, 0.79, 46.04], [6.73, 4.71, 46.01], [-3.15, 2.35, 45.95], [-6.5, 7.6, 45.84], [1.2, 5.73, 45.83], [-6.18, 5.18, 45.82], [0.64, 8.13, 45.75], [2.95, 5.05, 45.75], [0.68, 2.05, 45.84], [2.91, 8.87, 45.38], [0.61, 10.55, 45.33], [-1.32, 4.76, 45.1], [-3.97, 8.5, 45.0], [6.28, 6.63, 44.69], [-2.66, 6.62, 44.6], [-2.68, 3.57, 44.66], [-2.63, 9.74, 44.67], [-4.07, 4.77, 44.34], [-1.28, 8.52, 44.29], [0.68, 2.68, 44.08], [2.92, 4.38, 44.03], [0.68, 5.06, 43.66], [-6.09, 8.19, 43.6], [0.65, 11.29, 43.64], [2.93, 8.18, 43.65], [1.17, 7.53, 43.61], [-6.56, 5.75, 43.62], [5.86, 4.74, 43.37], [-2.28, 2.33, 43.37], [8.28, 6.34, 43.27], [4.27, 6.94, 43.27], [-4.24, 6.95, 42.79], [-1.15, 6.33, 42.79], [-0.45, 8.19, 42.56], [4.03, 5.09, 42.56], [-4.93, 5.08, 42.55], [-0.45, 1.98, 42.55], [3.34, 9.43, 42.32], [0.25, 10.05, 42.32], [-0.22, 3.84, 41.84], [3.8, 3.23, 41.84], [2.2, 5.43, 41.74], [1.38, 1.64, 41.74], [-2.05, 8.85, 41.52], [-3.33, 4.42, 41.52], [-1.58, 11.29, 41.48], [5.16, 8.19, 41.48], [-1.58, 5.07, 41.49], [-3.81, 8.2, 41.49], [-1.58, 1.32, 41.03], [5.17, 5.75, 41.03], [-5.8, 5.44, 40.79], [0.41, 7.83, 40.79], [1.79, 3.53, 40.4], [1.79, 9.74, 40.4], [-7.17, 6.63, 40.4], [1.79, 6.64, 40.4], [0.43, 11.63, 40.01], [3.15, 7.84, 40.01], [-3.81, 7.5, 39.77], [-1.58, 5.77, 39.77], [-3.8, 5.08, 39.32], [-1.58, 8.19, 39.32], [5.16, 5.07, 39.31], [-1.58, 2.0, 39.31], [-3.33, 2.65, 39.28], [-2.05, 10.62, 39.28], [1.39, 5.42, 39.06], [2.19, 1.65, 39.06], [3.79, 3.84, 38.96], [-0.21, 3.22, 38.96], [0.27, 9.44, 38.48], [3.31, 10.04, 38.48], [4.03, 8.19, 38.25], [-0.45, 5.08, 38.25], [-4.93, 8.19, 38.25], [-0.45, 11.29, 38.25], [7.79, 6.94, 38.01], [4.75, 6.33, 38.01], [-4.69, 6.33, 37.53], [-0.69, 6.95, 37.53], [-2.29, 4.75, 37.44], [-3.09, 8.52, 37.43], [2.44, 7.52, 37.21], [-7.82, 5.75, 37.21], [2.91, 5.08, 37.17], [0.68, 1.98, 37.17], [-6.06, 5.1, 37.18], [0.68, 8.17, 37.18], [2.91, 2.67, 36.72], [0.68, 4.4, 36.72], [-1.34, 10.95, 36.48], [4.92, 8.53, 36.49], [-2.69, 6.64, 36.09], [6.27, 6.64, 36.09], [-2.7, 9.74, 36.09], [-2.69, 3.53, 36.09], [4.89, 4.73, 35.7], [-1.31, 2.34, 35.7], [0.68, 8.85, 35.46], [-6.06, 4.42, 35.46], [0.68, 11.29, 35.01], [2.9, 8.19, 35.01], [0.67, 5.1, 35.0], [-6.06, 8.17, 35.0], [1.15, 1.32, 34.97], [2.43, 5.75, 34.97], [-3.1, 4.74, 34.75], [-2.28, 8.53, 34.75], [-0.68, 6.34, 34.65], [-4.7, 6.94, 34.65], [4.73, 6.95, 34.17], [7.82, 6.33, 34.17], [-0.45, 1.98, 33.94], [-4.93, 5.09, 33.94], [4.03, 5.08, 33.94], [-0.45, 8.19, 33.94], [3.34, 3.22, 33.7], [0.25, 3.84, 33.7], [-0.22, 10.04, 33.22], [3.8, 9.44, 33.22], [-6.76, 5.43, 33.12], [1.38, 7.84, 33.12], [-2.04, 2.66, 32.84], [5.66, 4.43, 32.86], [-1.61, 5.05, 32.88], [-3.78, 8.19, 32.89], [-1.56, 11.31, 32.82], [5.19, 8.21, 32.89], [-1.57, 7.49, 32.44], [-3.83, 5.74, 32.37], [3.18, 5.4, 32.19], [0.43, 1.66, 32.19], [1.77, 9.76, 31.81], [1.8, 3.51, 31.85], [1.85, 6.63, 31.85], [-7.23, 6.64, 31.81], [0.43, 5.46, 31.57], [-5.82, 7.79, 31.42], [5.15, 7.47, 31.2], [7.49, 5.83, 31.13], [5.17, 5.09, 30.61], [-1.64, 1.95, 30.45], [-3.83, 5.05, 30.65], [-1.57, 8.2, 30.74], [-3.36, 8.75, 30.64], [-2.04, 4.43, 30.56], [-7.56, 5.45, 30.45], [2.25, 7.88, 30.55], [-5.2, 3.87, 30.31], [-0.15, 9.29, 30.44], [0.3, 3.32, 29.84], [3.27, 3.75, 29.83], [-4.97, 8.13, 29.75], [-0.38, 11.36, 29.54], [4.01, 8.1, 29.77], [-0.33, 5.16, 29.88], [-1.27, 6.84, 29.47], [-4.21, 6.32, 29.33], [3.95, 6.23, 29.08], [-0.32, 0.84, 28.92], [-2.2, 10.77, 29.06], [5.66, 8.39, 28.73], [-6.28, 7.65, 28.37], [1.01, 5.9, 28.79], [-6.23, 5.01, 28.48], [0.85, 8.23, 28.68], [2.64, 5.07, 28.62], [0.89, 2.13, 28.48], [3.05, 8.74, 28.05], [0.74, 10.46, 28.26], [-3.9, 8.56, 27.57], [-2.6, 6.69, 27.72], [-2.43, 9.84, 27.57], [-1.1, 8.42, 27.29]], "largest_force_eV_per_A": 0.034}, "notes_on_the_results": {"warnings": ["Gd₃Ga₅O₁₂'s bare levels, and so the dipole, are those of its partly filled plane, and may be far from a real surface's. So may the line-up, where the crystals hardly bond.", "The joined cell has rearranged, moving an atom of Al in AgAlSe₂ by 1.8 Å, and another search could end elsewhere.", "The crystals have begun to react or mix, and the values include that. These atoms have lost at least half of their shortest bonds to their own crystal, and are bonded to the other: 1 O of Gd₃Ga₅O₁₂ (from Ga to Al)."]}, "run_times": ["structure search with the learned potential PET-MAD and D3 (296 atoms): 1,346 s on 16 vCPUs (AMD EPYC).", "r²SCAN+rVV10 potentials and edges of a bulk crystal in our DFT code (8 atoms): 6 s on 16 vCPUs (AMD EPYC).", "HSE06 band edges of a bulk crystal in our DFT code (8 atoms): 9 s on 16 vCPUs (AMD EPYC).", "r²SCAN+rVV10 potentials and edges of a bulk crystal in our DFT code (80 atoms): 51 s on 16 vCPUs (Intel Xeon).", "HSE06 band edges of a bulk crystal in our DFT code (80 atoms): 494 s on 60 vCPUs (AMD EPYC).", "r²SCAN+rVV10 relaxation of a slab in our DFT code, 3 runs (296 atoms): 4,358 to 13,924 s each on 60 vCPUs (AMD EPYC, Intel Xeon).", "r²SCAN+rVV10 single point of a slab in our DFT code, 2 runs (296 atoms): 1,571 to 1,656 s each on 60 vCPUs (AMD EPYC, Intel Xeon).", "r²SCAN+rVV10 relaxation of a slab in our DFT code, 2 runs (96 atoms): 71 to 132 s each on 16 vCPUs (AMD EPYC, Intel Xeon).", "r²SCAN+rVV10 single point of a slab in our DFT code, 2 runs (96 atoms): 46 to 53 s each on 16 vCPUs (AMD EPYC).", "r²SCAN+rVV10 relaxation of a slab in our DFT code (200 atoms): 1,488 s on 16 vCPUs (AMD EPYC).", "r²SCAN+rVV10 single point of a slab in our DFT code (200 atoms): 449 s on 16 vCPUs (AMD EPYC)."]}